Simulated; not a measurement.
{"formula": "Rb2Zr6O13", "space_group": "C2/m", "property": "Bader charges", "method": {"name": "r²SCAN, with Bader's analysis of the density", "program": "our DFT code", "known_error": "In our tests on over 100 crystals, our DFT code's and VASP's mean charges of an element differed by 0.01 e in the median, and by about 0.3 e at most, in perchlorates, where our DFT code's match a calculation with all the electrons."}, "notes": ["Sites are numbered by element in the order of the structure's list, and are given only where an element's atoms differ by 0.05 e or more.", "A Bader charge is not an oxidation state: in a salt it's usually smaller, and in an alloy it also counts how the atoms share the space.", "Our own script averages the atoms' charges, and gives any maximum of the density on a bond between two like atoms of a non-metal or metalloid to those atoms.", "The remaining notes are on the crystal's structure and ground state.", "The gap in r²SCAN is typically 20 to 30% too narrow, by our tests."], "structure": {"cell": {"a": 17.059, "b": 4.022, "c": 9.856, "beta": 99.17}, "sites": [["Rb", "4i", 0.4562, 0, 0.2507], ["Zr", "4i", 0.1131, 0, 0.093], ["Zr", "4i", 0.1706, 0, 0.4349], ["Zr", "4i", 0.2319, 0, 0.7767], ["O", "2a", 0, 0, 0], ["O", "4i", 0.0783, 0, 0.2899], ["O", "4i", 0.1376, 0, 0.6185], ["O", "4i", 0.1639, 0, 0.9161], ["O", "4i", 0.2357, 0, 0.2429], ["O", "4i", 0.293, 0, 0.5731], ["O", "4i", 0.3545, 0, 0.8832]], "relaxed_in": "r²SCAN", "starting_structure": "a guess, made by putting other elements into another crystal's structure, and relaxing or resizing it with learned potentials"}, "values": {"mean_charges_e": {"Rb": 0.87, "Zr": 2.64, "O": -1.35}, "charges_of_unlike_sites_e": {"Zr1": 2.67, "Zr2": 2.61, "Zr3": 2.63, "O1": -1.34, "O2": -1.33, "O3": -1.32, "O4": -1.31, "O5": -1.4, "O6": -1.4, "O7": -1.36}, "mean_basin_volumes_Å3": {"Rb": 26.0, "Zr": 10.6, "O": 16.2}}, "ground_state": {"method": "r²SCAN", "program": "our DFT code", "energy_above_hull_meV_per_atom": 15, "magnetic_order": "none"}, "notes_on_the_results": {"notes": ["The basins leave out 2% of the cell, where the density is under 0.001 electrons per bohr³."]}, "run_times": {"this_property": ["Our DFT code, r²SCAN single point with Bader charges (21 atoms, 120 k-points): 15 s on 16 vCPUs (Intel Xeon)."]}}